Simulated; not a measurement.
{"material": "P-4m2 AlGaAs₂(100) [zincblende (110)] on Fm-3m HfO₂(110)", "family": "junctions of semiconductors and insulators", "design": {"substrate": "HfO2 Fm-3m", "film": "AlGaAs2", "fit": 1}, "method": "One abrupt interface between two stoichiometric slabs in vacuum, at 0 K, with the film strained to the substrate. Indices are on the axes of each space group's standard setting. Each crystal was relaxed beforehand in r²SCAN+rVV10 in VASP. The learned potential PET-MAD ranked its faces and endings, and with D3 chose the arrangement, and but for magnetic metals and some other magnets set the film's thinning and inner displacements and each slab's far face, which DFT holds as they are. r²SCAN+rVV10 in our DFT code (PAW, 480 eV, dipole correction) relaxed up to 6 Å on each side of the interface, and the same atoms of each slab alone, for up to three pairs of endings. The values are those of the pair with the highest work of separation less the cost of its two cuts, which is the potential's less what the bare slabs gain in DFT. Band edges are those of the unstrained bulk crystals in HSE06, plus any spin–orbit shift from r²SCAN in VASP, lined up by the atoms' potentials in each slab's middle, and followed to the interface along any field there.", "check_against_measurements": {"summary": "The valence offsets were compared with published measurements on 103 pairs, whatever face was measured, and the conduction offsets on 40, many of them derived from measured gaps. They were 0.91 and 0.93 eV off (root mean square). Half of the valence offsets were within 0.38 eV, but 19 missed by over 1 eV, and the worst by 3.9 eV. Sorted afterwards, those with a face that is said to be made neutral by a partly filled plane, or with a warning of a field, did no better than predicting no change, and those with a gap of over 6 eV were about 1.2 eV off. The work and the dipole are unchecked. About a fifth of the library was added after this comparison: most of its magnets, ordered alloys and semimetals, every crystal of over 24 atoms, and those with Pr, Nd or a noble gas.", "properties": {"valence offset": {"bar": "missed, with a mean error in a change of 0.92 eV, against a bar of 0.35 and 1.76 for predicting no change", "least_change_taken_as_resolved": "0.95 eV"}, "conduction offset": {"bar": "missed, with a mean error in a change of 0.70 eV, against a bar of 0.35 and 1.42 for predicting no change", "least_change_taken_as_resolved": "0.95 eV"}}}, "known_limit": "Our DFT code often warns that a k-mesh, which is shifted off Γ, lacks the crystal's symmetry. For 107 bulk crystals with that warning, the HSE06 gaps were within 0.1 eV of VASP's. Its effect on the slabs is untested.", "warnings": ["Under this face, AlGaAs₂'s ordered cell has planes with unlike shares of Ga and Al, where a random alloy's are alike. So its bare levels and the values belong to this ordering and ending, and needn't be the alloy's.", "AlGaAs₂ is a small ordered cell, which stands for a crystal whose mixed atoms are usually disordered. Its gap and band edges may differ from a random one's by a few tenths of an eV.", "Nothing tests how far the two crystals would react in time, or whether this interface could be grown. Other faces, endings or oxygen contents can give very different values."], "caution": "Some of these results are doubtful; see the notes after them.", "substrate": {"formula": "HfO2", "space_group": "Fm-3m", "lattice_lengths_A": [5.038, 5.038, 5.038], "face": "(110)", "cells_in_the_ending": 1, "outer_planes_before_relaxing": "HfO₂, HfO₂ at 1.8 Å", "on_the_relaxed_bare_face": "each element's outermost atom lies at a depth of 0.0 Å for O and 0.3 Å for Hf", "hse06_gap_eV": 5.43, "r2scan_rvv10_gap_without_spin_orbit_coupling_eV": 4.29, "spin_orbit_coupling_included": true, "bare_ionisation_energy_eV": 6.62, "bare_electron_affinity_eV": 1.18}, "film": {"formula": "AlGaAs2", "space_group": "P-4m2", "lattice_lengths_A": [3.996, 3.996, 5.672], "face": "(100)", "cells_in_the_ending": 1, "outer_planes_before_relaxing": "AlAs, GaAs at 2.0 Å", "on_the_relaxed_bare_face": "each element's outermost atom lies at a depth of 0.0 Å for As, 0.6 Å for Al and 2.1 Å for Ga", "note": "The lattice lengths are the unstrained crystal's, and the bare levels the strained film's.", "hse06_gap_eV": 1.75, "r2scan_rvv10_gap_without_spin_orbit_coupling_eV": 1.46, "spin_orbit_coupling_included": true, "bare_ionisation_energy_eV": 5.5, "bare_electron_affinity_eV": 3.75}, "fit": "3 cells of AlGaAs₂(100) on 4 of HfO₂(110), with [011] along [1-10], in 71.8 Å² and 204 atoms; the film is strained by +2.9% and +2.6% in the plane and −1.4% along its normal", "values": {"valence_offset_eV": 3.65, "conduction_offset_eV": -0.03, "work_of_separation_J_per_m2": 1.25, "shortest_distance_across_A": 1.71, "interface_dipole_eV": 2.54, "alignment": "between types I and II, as the two conduction edges are nearly level"}, "standard_errors": {}, "definitions": {"valence_offset_eV": "The film's valence edge less the substrate's.", "conduction_offset_eV": "The film's conduction edge less the substrate's.", "work_of_separation_J_per_m2": "The energy to part the interface into two relaxed slabs, with the film still strained.", "shortest_distance_across_A": "The shortest distance between an atom of the substrate and one of the film.", "interface_dipole_eV": "How far joining raises the film's levels against the substrate's, from where a common vacuum level puts them."}, "search": ["the learned potential PET-MAD, with D3's dispersion, relaxed 32 placings of 2 pairs of endings, and has a work of separation of 1.39 J/m² for this one", "HfO₂ ends, before relaxing and in one cell of its face, in HfO₂, HfO₂ at 1.8 Å", "AlGaAs₂ ends, before relaxing and in one cell of its face, in AlAs, GaAs at 2.0 Å", "AlGaAs₂'s indices are on its ordered cell's axes, and its (100) is the (110) face of its parent zincblende"], "other_endings": ["in the same DFT with AlGaAs₂ ending in GaAs, AlAs at 2.0 Å, which ranks 0.46 J/m² behind: valence offset +2.30 eV, conduction offset −1.38 eV, dipole +1.29 eV and work of separation 0.78 J/m², with a bare ionisation energy of 5.61 eV for AlGaAs₂ and Ga–O nearest across (its joined cell's furthest atom, of O, moved 2.24 Å; less sure, for a rearranged joined cell and the start of a reaction or of mixing)"], "bonding": "shortest distance across 1.71 Å (Al–O, the film's atom first); contacts within 1.17 times their covalent radii and 0.7 Å of both atoms' shortest: Al–O 2.8 per nm² at 1.71–1.75 Å, As–Hf 2.8 per nm² at 2.84–2.88 Å", "structure": {"cell_A": [[7.125, 0.0, 0.0], [0.0, 10.076, 0.0], [0.0, 0.0, 56.0]], "symbols": "Hf O O Hf O O Hf O O Hf O O Hf O O Hf O O Hf O O Hf O O Hf O O Hf O O Hf O O Hf O O Hf O O Hf O O Hf O O Hf O O Hf O O Hf O O Hf O O Hf O O Hf O O Hf O O Hf O O Hf O O Hf O O Hf O O Hf O O Hf O O Hf O O Hf O O Hf O O Hf O O Hf O O Hf O O Hf O O Hf O O Hf O O Hf O O Hf O O Hf O O Hf O O Hf O O Hf O O Hf O O Ga As Al As Ga As Al As Ga As Al As Ga As Al As Ga As Al As Ga As Al As Ga As Al As Ga As Al As Ga As Al As Ga As Al As Ga As Al As Ga As Al As Ga As Al As Ga As Al As Ga As Al As Ga As Al As Ga As Al As Ga As Al As", "substrate_atoms": 132, "positions_from_the_learned_potential_A": [[3.56, 10.07, 6.96], [1.78, 1.21, 6.71], [1.78, 3.82, 6.71], [1.78, 2.52, 8.36], [3.56, 3.76, 8.53], [0.0, 1.26, 8.53], [7.12, 0.0, 10.39], [1.78, 1.26, 10.31], [1.78, 3.78, 10.31], [1.78, 2.52, 12.1], [0.0, 3.78, 12.1], [3.56, 1.26, 12.1], [0.0, 0.0, 13.88], [1.78, 1.26, 13.88], [1.78, 3.78, 13.88], [1.78, 2.52, 15.66], [0.0, 3.78, 15.66], [0.0, 1.26, 15.66], [0.0, 0.0, 17.44], [1.78, 1.26, 17.44], [1.78, 3.78, 17.44], [1.78, 2.52, 19.22], [0.0, 3.78, 19.22], [0.0, 1.26, 19.22], [7.1, 0.06, 20.99], [1.77, 1.31, 20.95], [1.78, 3.83, 21.08], [1.77, 2.59, 22.88], [7.0, 3.72, 22.78], [0.1, 1.26, 22.79], [0.13, 10.06, 24.55], [1.75, 1.28, 24.76], [1.79, 4.11, 24.42], [3.56, 5.03, 6.96], [1.78, 6.25, 6.71], [1.78, 8.86, 6.71], [1.78, 7.55, 8.36], [3.56, 8.8, 8.53], [0.0, 6.3, 8.53], [7.12, 5.04, 10.39], [1.78, 6.3, 10.31], [1.78, 8.82, 10.31], [1.78, 7.56, 12.1], [0.0, 8.82, 12.1], [3.56, 6.3, 12.1], [0.0, 5.04, 13.88], [1.78, 6.3, 13.88], [1.78, 8.82, 13.88], [1.78, 7.56, 15.66], [0.0, 8.82, 15.66], [0.0, 6.3, 15.66], [0.0, 5.04, 17.44], [1.78, 6.3, 17.44], [1.78, 8.82, 17.44], [1.78, 7.56, 19.22], [0.0, 8.82, 19.22], [0.0, 6.3, 19.22], [0.02, 4.99, 20.96], [1.78, 6.36, 20.94], [1.81, 8.9, 21.17], [1.83, 7.61, 22.74], [6.91, 8.79, 22.91], [0.33, 6.23, 22.97], [7.0, 4.94, 24.5], [3.4, 5.75, 26.15], [1.77, 8.73, 24.46], [0.0, 10.07, 6.96], [5.34, 1.21, 6.71], [5.34, 3.82, 6.71], [5.35, 2.52, 8.36], [0.0, 3.76, 8.53], [3.56, 1.26, 8.53], [3.56, 0.0, 10.39], [5.34, 1.26, 10.31], [5.34, 3.78, 10.31], [5.34, 2.52, 12.1], [3.56, 3.78, 12.1], [7.12, 1.26, 12.1], [3.56, 0.0, 13.88], [5.34, 1.26, 13.88], [5.34, 3.78, 13.88], [5.34, 2.52, 15.66], [3.56, 3.78, 15.66], [3.56, 1.26, 15.66], [3.56, 0.0, 17.44], [5.34, 1.26, 17.44], [5.34, 3.78, 17.44], [5.34, 2.52, 19.22], [3.56, 3.78, 19.22], [3.56, 1.26, 19.22], [3.58, 0.07, 20.95], [5.33, 1.29, 21.09], [5.36, 3.85, 20.89], [5.33, 2.35, 22.96], [3.67, 3.64, 22.73], [3.39, 1.18, 22.81], [3.34, 0.03, 24.58], [5.28, 0.85, 24.41], [5.39, 3.7, 24.66], [0.0, 5.03, 6.96], [5.34, 6.25, 6.71], [5.34, 8.86, 6.71], [5.35, 7.55, 8.36], [0.0, 8.8, 8.53], [3.56, 6.3, 8.53], [3.56, 5.04, 10.39], [5.34, 6.3, 10.31], [5.34, 8.82, 10.31], [5.34, 7.56, 12.1], [3.56, 8.82, 12.1], [7.12, 6.3, 12.1], [3.56, 5.04, 13.88], [5.34, 6.3, 13.88], [5.34, 8.82, 13.88], [5.34, 7.56, 15.66], [3.56, 8.82, 15.66], [3.56, 6.3, 15.66], [3.56, 5.04, 17.44], [5.34, 6.3, 17.44], [5.34, 8.82, 17.44], [5.34, 7.56, 19.22], [3.56, 8.82, 19.22], [3.56, 6.3, 19.22], [3.57, 4.98, 20.98], [5.38, 6.31, 21.14], [5.32, 8.85, 20.95], [5.37, 7.48, 22.77], [3.81, 8.75, 23.06], [3.36, 6.22, 22.89], [3.76, 4.94, 24.48], [5.43, 6.3, 24.41], [6.57, 9.39, 26.22], [3.92, 3.38, 48.62], [1.79, 2.37, 49.29], [0.71, 3.13, 47.21], [5.49, 2.27, 47.12], [4.25, 3.14, 45.14], [1.89, 2.3, 45.17], [0.7, 3.14, 43.19], [5.48, 2.28, 43.19], [4.27, 3.15, 41.22], [1.91, 2.3, 41.22], [0.7, 3.14, 39.25], [5.48, 2.28, 39.25], [4.27, 3.15, 37.28], [1.91, 2.3, 37.28], [0.7, 3.14, 35.31], [5.48, 2.28, 35.31], [4.27, 3.15, 33.34], [1.91, 2.3, 33.34], [0.69, 3.15, 31.37], [5.47, 2.31, 31.39], [4.28, 3.19, 29.38], [1.95, 2.29, 29.41], [0.35, 3.36, 27.93], [5.41, 2.26, 27.45], [6.29, 6.73, 48.62], [4.16, 5.72, 49.29], [3.08, 6.49, 47.21], [0.74, 5.63, 47.12], [6.63, 6.5, 45.14], [4.26, 5.66, 45.17], [3.07, 6.5, 43.19], [0.73, 5.63, 43.19], [6.64, 6.51, 41.22], [4.28, 5.66, 41.22], [3.07, 6.5, 39.25], [0.73, 5.63, 39.25], [6.64, 6.51, 37.28], [4.28, 5.66, 37.28], [3.07, 6.5, 35.31], [0.73, 5.63, 35.31], [6.64, 6.51, 33.34], [4.28, 5.66, 33.34], [3.03, 6.53, 31.39], [0.68, 5.65, 31.32], [6.51, 6.52, 29.32], [4.17, 5.69, 29.43], [2.87, 6.6, 27.52], [0.51, 5.7, 27.28], [1.54, 0.02, 48.62], [6.54, 9.08, 49.29], [5.46, 9.85, 47.21], [3.11, 8.99, 47.12], [1.88, 9.86, 45.14], [6.64, 9.02, 45.17], [5.45, 9.86, 43.19], [3.1, 8.99, 43.19], [1.89, 9.86, 41.22], [6.66, 9.02, 41.22], [5.45, 9.86, 39.25], [3.1, 8.99, 39.25], [1.89, 9.86, 37.28], [6.66, 9.02, 37.28], [5.45, 9.86, 35.31], [3.1, 8.99, 35.31], [1.89, 9.86, 33.34], [6.66, 9.02, 33.34], [5.47, 9.88, 31.37], [3.13, 9.03, 31.35], [1.98, 9.86, 29.28], [6.77, 8.98, 29.5], [5.6, 9.86, 27.58], [3.25, 9.08, 27.31]], "relaxed_positions_A": [[3.56, 10.07, 6.96], [1.78, 1.21, 6.71], [1.78, 3.82, 6.71], [1.78, 2.52, 8.36], [3.56, 3.76, 8.53], [0.0, 1.26, 8.53], [7.12, 0.0, 10.39], [1.78, 1.26, 10.31], [1.78, 3.78, 10.31], [1.78, 2.52, 12.1], [0.0, 3.78, 12.1], [3.56, 1.26, 12.1], [0.0, 0.0, 13.88], [1.78, 1.26, 13.88], [1.78, 3.78, 13.88], [1.78, 2.52, 15.66], [0.0, 3.78, 15.66], [0.0, 1.26, 15.66], [0.0, 0.0, 17.44], [1.78, 1.26, 17.44], [1.78, 3.78, 17.44], [1.78, 2.52, 19.22], [0.0, 3.78, 19.22], [0.0, 1.26, 19.22], [7.09, 0.07, 21.01], [1.77, 1.36, 20.95], [1.78, 3.87, 21.08], [1.77, 2.56, 22.88], [6.98, 3.65, 22.74], [0.1, 1.19, 22.8], [0.13, 10.0, 24.6], [1.74, 1.24, 24.78], [1.8, 4.05, 24.37], [3.56, 5.03, 6.96], [1.78, 6.25, 6.71], [1.78, 8.86, 6.71], [1.78, 7.55, 8.36], [3.56, 8.8, 8.53], [0.0, 6.3, 8.53], [7.12, 5.04, 10.39], [1.78, 6.3, 10.31], [1.78, 8.82, 10.31], [1.78, 7.56, 12.1], [0.0, 8.82, 12.1], [3.56, 6.3, 12.1], [0.0, 5.04, 13.88], [1.78, 6.3, 13.88], [1.78, 8.82, 13.88], [1.78, 7.56, 15.66], [0.0, 8.82, 15.66], [0.0, 6.3, 15.66], [0.0, 5.04, 17.44], [1.78, 6.3, 17.44], [1.78, 8.82, 17.44], [1.78, 7.56, 19.22], [0.0, 8.82, 19.22], [0.0, 6.3, 19.22], [0.02, 5.0, 21.01], [1.78, 6.42, 20.93], [1.8, 8.94, 21.18], [1.82, 7.6, 22.74], [6.93, 8.73, 22.92], [0.36, 6.16, 22.96], [7.0, 4.89, 24.52], [3.36, 5.8, 26.07], [1.76, 8.69, 24.47], [0.0, 10.07, 6.96], [5.34, 1.21, 6.71], [5.34, 3.82, 6.71], [5.35, 2.52, 8.36], [0.0, 3.76, 8.53], [3.56, 1.26, 8.53], [3.56, 0.0, 10.39], [5.34, 1.26, 10.31], [5.34, 3.78, 10.31], [5.34, 2.52, 12.1], [3.56, 3.78, 12.1], [7.12, 1.26, 12.1], [3.56, 0.0, 13.88], [5.34, 1.26, 13.88], [5.34, 3.78, 13.88], [5.34, 2.52, 15.66], [3.56, 3.78, 15.66], [3.56, 1.26, 15.66], [3.56, 0.0, 17.44], [5.34, 1.26, 17.44], [5.34, 3.78, 17.44], [5.34, 2.52, 19.22], [3.56, 3.78, 19.22], [3.56, 1.26, 19.22], [3.58, 0.08, 21.0], [5.32, 1.37, 21.09], [5.36, 3.97, 20.81], [5.33, 2.28, 23.04], [3.7, 3.58, 22.67], [3.37, 1.13, 22.83], [3.3, -0.03, 24.66], [5.27, 0.75, 24.39], [5.39, 3.65, 24.66], [0.0, 5.03, 6.96], [5.34, 6.25, 6.71], [5.34, 8.86, 6.71], [5.35, 7.55, 8.36], [0.0, 8.8, 8.53], [3.56, 6.3, 8.53], [3.56, 5.04, 10.39], [5.34, 6.3, 10.31], [5.34, 8.82, 10.31], [5.34, 7.56, 12.1], [3.56, 8.82, 12.1], [7.12, 6.3, 12.1], [3.56, 5.04, 13.88], [5.34, 6.3, 13.88], [5.34, 8.82, 13.88], [5.34, 7.56, 15.66], [3.56, 8.82, 15.66], [3.56, 6.3, 15.66], [3.56, 5.04, 17.44], [5.34, 6.3, 17.44], [5.34, 8.82, 17.44], [5.34, 7.56, 19.22], [3.56, 8.82, 19.22], [3.56, 6.3, 19.22], [3.57, 4.98, 21.0], [5.38, 6.39, 21.13], [5.32, 8.93, 20.94], [5.35, 7.47, 22.8], [3.79, 8.71, 23.04], [3.35, 6.18, 22.88], [3.75, 4.9, 24.48], [5.44, 6.23, 24.37], [6.53, 9.3, 26.21], [3.89, 3.31, 48.61], [1.76, 2.3, 49.29], [0.68, 3.07, 47.21], [5.46, 2.2, 47.12], [4.23, 3.08, 45.14], [1.86, 2.23, 45.17], [0.67, 3.07, 43.18], [5.45, 2.21, 43.18], [4.24, 3.08, 41.21], [1.89, 2.23, 41.21], [0.67, 3.07, 39.24], [5.45, 2.21, 39.24], [4.24, 3.08, 37.27], [1.89, 2.23, 37.27], [0.67, 3.07, 35.3], [5.45, 2.21, 35.3], [4.24, 3.08, 33.33], [1.89, 2.23, 33.33], [0.67, 3.09, 31.37], [5.44, 2.24, 31.36], [4.27, 3.12, 29.37], [1.92, 2.23, 29.38], [0.32, 3.25, 27.89], [5.35, 2.2, 27.38], [6.27, 6.67, 48.61], [4.14, 5.66, 49.29], [3.06, 6.42, 47.21], [0.72, 5.56, 47.12], [6.6, 6.44, 45.14], [4.24, 5.59, 45.17], [3.05, 6.43, 43.18], [0.71, 5.57, 43.18], [6.62, 6.44, 41.21], [4.26, 5.59, 41.21], [3.05, 6.43, 39.24], [0.71, 5.57, 39.24], [6.62, 6.44, 37.27], [4.26, 5.59, 37.27], [3.05, 6.43, 35.3], [0.71, 5.57, 35.3], [6.62, 6.44, 33.33], [4.26, 5.59, 33.33], [3.02, 6.46, 31.38], [0.66, 5.58, 31.3], [6.48, 6.44, 29.33], [4.15, 5.62, 29.39], [2.83, 6.55, 27.51], [0.48, 5.62, 27.24], [1.52, -0.05, 48.61], [6.51, 9.02, 49.29], [5.43, 9.78, 47.21], [3.09, 8.92, 47.12], [1.85, 9.8, 45.14], [6.61, 8.95, 45.17], [5.42, 9.79, 43.18], [3.08, 8.93, 43.18], [1.87, 9.8, 41.21], [6.64, 8.95, 41.21], [5.42, 9.79, 39.24], [3.08, 8.93, 39.24], [1.87, 9.8, 37.27], [6.64, 8.95, 37.27], [5.42, 9.79, 35.3], [3.08, 8.93, 35.3], [1.87, 9.8, 33.33], [6.64, 8.95, 33.33], [5.46, 9.81, 31.37], [3.11, 8.96, 31.34], [1.96, 9.81, 29.31], [6.76, 8.9, 29.49], [5.59, 9.81, 27.59], [3.24, 9.03, 27.31]], "largest_force_eV_per_A": 0.063}, "notes_on_the_results": {"warnings": ["The joined cell has rearranged, moving an atom of O in HfO₂ by 2.2 Å, and another search could end elsewhere.", "The crystals have begun to react or mix, and the values include that. These atoms have lost at least half of their shortest bonds to their own crystal, and are bonded to the other: 2 O of HfO₂ (from Hf to Al)."]}, "run_times": ["structure search with the learned potential PET-MAD and D3 (204 atoms): 721 s on 16 vCPUs (AMD EPYC).", "r²SCAN+rVV10 potentials and edges of a bulk crystal in our DFT code, 2 runs (3 to 4 atoms): 7 s each on 16 vCPUs (Intel Xeon).", "HSE06 band edges of a bulk crystal in our DFT code, 2 runs (3 to 4 atoms): 8 to 9 s each on 16 vCPUs (AMD EPYC, Intel Xeon).", "r²SCAN+rVV10 relaxation of a slab in our DFT code, 5 runs (72 to 204 atoms): 25 to 1,266 s each on 16 vCPUs (AMD EPYC).", "r²SCAN+rVV10 single point of a slab in our DFT code, 5 runs (72 to 204 atoms): 36 to 319 s each on 16 vCPUs (AMD EPYC, Intel Xeon)."]}